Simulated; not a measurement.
{"material": "P6₃/mmc WS₂(0001) on F-43m InP(111)B", "family": "junctions of semiconductors and insulators", "design": {"substrate": "InP", "film": "WS2", "fit": 1}, "method": "One abrupt interface between two stoichiometric slabs in vacuum, at 0 K, with the film strained to the substrate. Indices are on the axes of each space group's standard setting. Each crystal was relaxed beforehand in r²SCAN+rVV10 in VASP. The learned potential PET-MAD ranked its faces and endings, and with D3 chose the arrangement, and but for magnetic metals and some other magnets set the film's thinning and inner displacements and each slab's far face, which DFT holds as they are. r²SCAN+rVV10 in our DFT code (PAW, 480 eV, dipole correction) relaxed up to 6 Å on each side of the interface, and the same atoms of each slab alone, for up to three pairs of endings. The values are those of the pair with the highest work of separation less the cost of its two cuts, which is the potential's less what the bare slabs gain in DFT. Band edges are those of the unstrained bulk crystals in HSE06, plus any spin–orbit shift from r²SCAN in VASP, lined up by the atoms' potentials in each slab's middle, and followed to the interface along any field there.", "check_against_measurements": {"summary": "The valence offsets were compared with published measurements on 103 pairs, whatever face was measured, and the conduction offsets on 40, many of them derived from measured gaps. They were 0.91 and 0.93 eV off (root mean square). Half of the valence offsets were within 0.38 eV, but 19 missed by over 1 eV, and the worst by 3.9 eV. Sorted afterwards, those with a face that is said to be made neutral by a partly filled plane, or with a warning of a field, did no better than predicting no change, and those with a gap of over 6 eV were about 1.2 eV off. The work and the dipole are unchecked. About a fifth of the library was added after this comparison: most of its magnets, ordered alloys and semimetals, every crystal of over 24 atoms, and those with Pr, Nd or a noble gas.", "properties": {"valence offset": {"bar": "missed, with a mean error in a change of 0.92 eV, against a bar of 0.35 and 1.76 for predicting no change", "least_change_taken_as_resolved": "0.95 eV"}, "conduction offset": {"bar": "missed, with a mean error in a change of 0.70 eV, against a bar of 0.35 and 1.42 for predicting no change", "least_change_taken_as_resolved": "0.95 eV"}}}, "known_limit": "Our DFT code often warns that a k-mesh, which is shifted off Γ, lacks the crystal's symmetry. For 107 bulk crystals with that warning, the HSE06 gaps were within 0.1 eV of VASP's. Its effect on the slabs is untested.", "warnings": ["Nothing tests how far the two crystals would react in time, or whether this interface could be grown. Other faces, endings or oxygen contents can give very different values."], "caution": "Some of these results are doubtful; see the notes after them.", "substrate": {"formula": "InP", "space_group": "F-43m", "lattice_lengths_A": [5.886, 5.886, 5.886], "face": "(111)B", "cells_in_the_ending": 4, "outer_planes_before_relaxing": "In, P₄ at 2.5 Å", "on_the_relaxed_bare_face": "each element's outermost atom lies at a depth of 0.0 Å for In and 1.0 Å for P", "hse06_gap_eV": 1.38, "r2scan_rvv10_gap_without_spin_orbit_coupling_eV": 1.06, "spin_orbit_coupling_included": true, "bare_ionisation_energy_eV": 5.09, "bare_electron_affinity_eV": 3.71}, "film": {"formula": "WS2", "space_group": "P6_3/mmc", "lattice_lengths_A": [3.167, 3.167, 12.419], "face": "(0001)", "cells_in_the_ending": 1, "outer_planes_before_relaxing": "S, W at 1.6 Å", "on_the_relaxed_bare_face": "each element's outermost atom lies at a depth of 0.0 Å for S and 1.6 Å for W", "note": "The lattice lengths are the unstrained crystal's, and the bare levels the strained film's.", "hse06_gap_eV": 1.5, "r2scan_rvv10_gap_without_spin_orbit_coupling_eV": 1.11, "spin_orbit_coupling_included": true, "bare_ionisation_energy_eV": 5.41, "bare_electron_affinity_eV": 3.91}, "fit": "7 cells of WS₂(0001) on 4 of InP(111)B, with [41-50] along [10-1], in 60.0 Å² and 140 atoms; the film is strained by −0.7% and −0.7% in the plane and +0.8% along its normal", "values": {"valence_offset_eV": -0.65, "conduction_offset_eV": -0.53, "work_of_separation_J_per_m2": 0.33, "shortest_distance_across_A": 3.02, "interface_dipole_eV": -0.33, "alignment": "staggered (type II), with the lower conduction edge in WS₂ and the higher valence edge in InP"}, "standard_errors": {}, "definitions": {"valence_offset_eV": "The film's valence edge less the substrate's.", "conduction_offset_eV": "The film's conduction edge less the substrate's.", "work_of_separation_J_per_m2": "The energy to part the interface into two relaxed slabs, with the film still strained.", "shortest_distance_across_A": "The shortest distance between an atom of the substrate and one of the film.", "interface_dipole_eV": "How far joining raises the film's levels against the substrate's, from where a common vacuum level puts them."}, "search": ["the learned potential PET-MAD, with D3's dispersion, relaxed 32 placings of 2 pairs of endings, and has a work of separation of 0.45 J/m² for this one", "InP(111)B is made neutral by a partly filled outer plane, and ends, before relaxing and in 4 cells of its face, in In, P₄ at 2.5 Å", "WS₂ ends, before relaxing and in one cell of its face, in S, W at 1.6 Å"], "other_endings": ["in the same DFT with InP ending in P₃, In₄ at 0.8 Å, which ranks 0.17 J/m² behind: valence offset +0.68 eV, conduction offset +0.80 eV, dipole −0.27 eV and work of separation 0.29 J/m², with a bare ionisation energy of 6.36 eV for InP and S–P nearest across (its joined cell's furthest atom, of In, moved 0.48 Å; less sure, for next to no gap in the joined cell, states deep in a bare slab's gap and a rearranged bare slab)"], "bonding": "shortest distance across 3.02 Å (S–In, the film's atom first); contacts within 1.17 times their covalent radii and 0.7 Å of both atoms' shortest: none", "structure": {"cell_A": [[8.324, 0.0, 0.0], [-4.162, 7.209, 0.0], [0.0, 0.0, 60.48]], "symbols": "In In In P P P P In In In In P P P P In In In In P P P P In In In In P P P P In In In In P P P P In In In In P P P P In In In In P P P P In S W S S W S S W S S W S S W S S W S S W S S W S S W S S W S S W S S W S S W S S W S S W S S W S S W S S W S S W S S W S S W S S W S S W S S W S S W S S W S S W S S W S", "substrate_atoms": 56, "positions_from_the_learned_potential_A": [[2.25, 5.92, 7.24], [4.17, 2.57, 7.24], [-2.22, 5.92, 7.24], [-1.82, 3.46, 7.36], [0.01, 0.29, 7.36], [1.84, 3.46, 7.35], [0.01, 7.2, 7.43], [0.01, 0.02, 9.95], [-2.06, 3.59, 9.95], [0.01, 7.21, 10.04], [2.07, 3.6, 9.94], [0.01, 4.8, 10.83], [2.08, 1.21, 10.83], [4.17, 4.81, 10.82], [6.26, 1.2, 10.83], [2.08, 1.2, 13.37], [-0.0, 4.81, 13.37], [6.24, 1.2, 13.37], [4.16, 4.81, 13.37], [2.08, 6.01, 14.22], [4.16, 2.4, 14.22], [-2.08, 6.01, 14.22], [0.0, 2.4, 14.22], [4.16, 2.4, 16.77], [2.08, 6.01, 16.77], [-0.0, 2.4, 16.77], [-2.08, 6.01, 16.77], [0.0, 0.0, 17.62], [-2.08, 3.6, 17.62], [4.16, 0.0, 17.62], [2.08, 3.6, 17.62], [-2.08, 3.6, 20.17], [-0.0, 0.0, 20.17], [2.08, 3.6, 20.17], [4.16, 0.0, 20.17], [2.08, 1.2, 21.02], [-0.0, 4.81, 21.02], [6.24, 1.2, 21.02], [4.16, 4.81, 21.02], [0.0, 4.81, 23.57], [2.08, 1.2, 23.57], [4.16, 4.81, 23.57], [6.24, 1.2, 23.57], [4.16, 2.4, 24.33], [2.08, 6.01, 24.6], [-0.0, 2.4, 24.33], [-2.08, 6.0, 24.33], [2.07, 6.0, 27.34], [4.27, 2.47, 26.87], [-2.08, 5.87, 26.87], [-0.13, 2.45, 26.87], [6.23, 3.6, 27.95], [0.13, 0.06, 27.82], [2.06, 3.44, 27.82], [4.02, 0.08, 27.82], [2.08, 1.19, 29.23], [2.09, 1.2, 53.24], [3.87, 0.85, 51.67], [2.09, 1.2, 50.1], [3.87, 0.86, 47.05], [2.08, 1.2, 45.48], [3.87, 0.86, 43.91], [2.09, 1.2, 40.79], [3.87, 0.86, 39.22], [2.09, 1.2, 37.65], [-1.49, 6.69, 34.64], [-3.28, 7.03, 33.08], [-1.5, 6.7, 31.51], [7.44, 0.17, 53.24], [-3.27, 7.03, 51.67], [7.44, 0.17, 50.1], [-3.27, 7.04, 47.05], [7.44, 0.17, 45.48], [-3.27, 7.04, 43.91], [7.44, 0.17, 40.79], [-3.26, 7.04, 39.22], [7.44, 0.17, 37.65], [3.86, 5.66, 34.64], [2.08, 6.01, 33.07], [3.87, 5.66, 31.5], [-2.67, 5.32, 53.24], [-0.89, 4.97, 51.67], [-2.67, 5.32, 50.1], [-0.89, 4.98, 47.05], [-2.67, 5.32, 45.48], [-0.89, 4.98, 43.91], [-2.67, 5.32, 40.79], [-0.89, 4.98, 39.22], [-2.67, 5.32, 37.65], [-2.08, 3.6, 34.64], [4.47, 3.95, 33.07], [6.24, 3.6, 31.5], [0.3, 6.35, 53.24], [2.09, 6.0, 51.67], [0.3, 6.35, 50.1], [2.08, 6.01, 47.05], [0.3, 6.35, 45.48], [2.08, 6.01, 43.91], [0.3, 6.35, 40.79], [2.09, 6.01, 39.22], [0.3, 6.35, 37.65], [0.89, 4.64, 34.64], [-0.89, 4.97, 33.07], [0.89, 4.63, 31.5], [2.68, 4.29, 53.24], [4.46, 3.94, 51.67], [2.68, 4.29, 50.1], [4.46, 3.95, 47.05], [2.68, 4.29, 45.48], [4.46, 3.95, 43.91], [2.68, 4.29, 40.79], [4.46, 3.95, 39.22], [2.68, 4.29, 37.65], [3.27, 2.57, 34.64], [1.49, 2.92, 33.08], [3.27, 2.56, 31.51], [5.06, 2.23, 53.24], [6.84, 1.88, 51.67], [5.06, 2.23, 50.1], [6.84, 1.89, 47.05], [5.06, 2.23, 45.48], [6.84, 1.89, 43.91], [5.06, 2.23, 40.79], [6.84, 1.89, 39.22], [5.06, 2.23, 37.65], [5.65, 0.51, 34.64], [3.87, 0.85, 33.08], [5.65, 0.51, 31.5], [-0.29, 3.26, 53.24], [1.49, 2.91, 51.67], [-0.29, 3.26, 50.1], [1.49, 2.92, 47.05], [-0.29, 3.26, 45.48], [1.49, 2.92, 43.91], [-0.29, 3.26, 40.79], [1.49, 2.92, 39.22], [-0.29, 3.26, 37.65], [0.3, 1.55, 34.64], [6.83, 1.89, 33.07], [0.31, 1.55, 31.51]], "relaxed_positions_A": [[2.25, 5.92, 7.24], [4.17, 2.57, 7.24], [-2.22, 5.92, 7.24], [-1.82, 3.46, 7.36], [0.01, 0.29, 7.36], [1.84, 3.46, 7.35], [0.01, 7.2, 7.43], [0.01, 0.02, 9.95], [-2.06, 3.59, 9.95], [0.01, 7.21, 10.04], [2.07, 3.6, 9.94], [0.01, 4.8, 10.83], [2.08, 1.21, 10.83], [4.17, 4.81, 10.82], [6.26, 1.2, 10.83], [2.08, 1.2, 13.37], [0.0, 4.81, 13.37], [6.24, 1.2, 13.37], [4.16, 4.81, 13.37], [2.08, 6.01, 14.22], [4.16, 2.4, 14.22], [-2.08, 6.01, 14.22], [0.0, 2.4, 14.22], [4.16, 2.4, 16.77], [2.08, 6.01, 16.77], [0.0, 2.4, 16.77], [-2.08, 6.01, 16.77], [0.0, 0.0, 17.62], [-2.08, 3.6, 17.62], [4.16, 0.0, 17.62], [2.08, 3.6, 17.62], [-2.08, 3.6, 20.17], [0.0, 0.0, 20.17], [2.08, 3.6, 20.17], [4.16, 0.0, 20.17], [2.08, 1.2, 21.02], [0.0, 4.81, 21.02], [6.24, 1.2, 21.02], [4.16, 4.81, 21.02], [0.0, 4.81, 23.57], [2.08, 1.2, 23.57], [4.16, 4.81, 23.57], [6.24, 1.2, 23.57], [4.17, 2.41, 24.35], [2.08, 6.01, 24.6], [-0.0, 2.4, 24.34], [-2.08, 6.0, 24.35], [2.06, 6.01, 27.3], [4.3, 2.5, 26.87], [-2.08, 5.84, 26.87], [-0.16, 2.48, 26.86], [6.24, 3.6, 28.04], [0.12, 0.05, 27.8], [2.06, 3.47, 27.8], [4.03, 0.09, 27.82], [2.06, 1.21, 29.09], [2.08, 1.2, 53.45], [3.86, 0.86, 51.88], [2.07, 1.2, 50.32], [3.86, 0.86, 47.26], [2.07, 1.21, 45.69], [3.86, 0.86, 44.12], [2.08, 1.21, 41.0], [3.86, 0.86, 39.43], [2.08, 1.21, 37.86], [-1.49, 6.69, 34.65], [-3.28, 7.04, 33.08], [-1.5, 6.69, 31.52], [7.43, 0.17, 53.45], [-3.28, 7.04, 51.88], [7.43, 0.17, 50.32], [-3.28, 7.04, 47.26], [7.42, 0.18, 45.69], [-3.28, 7.04, 44.12], [7.43, 0.18, 41.0], [-3.28, 7.04, 39.43], [7.43, 0.18, 37.86], [3.86, 5.67, 34.65], [2.08, 6.01, 33.07], [3.86, 5.66, 31.5], [-2.68, 5.32, 53.45], [-0.9, 4.98, 51.88], [-2.68, 5.32, 50.32], [-0.9, 4.98, 47.26], [-2.68, 5.33, 45.69], [-0.9, 4.98, 44.12], [-2.68, 5.33, 41.0], [-0.9, 4.98, 39.43], [-2.68, 5.33, 37.86], [-2.08, 3.6, 34.66], [4.47, 3.95, 33.09], [6.24, 3.6, 31.52], [0.29, 6.35, 53.45], [2.07, 6.01, 51.88], [0.29, 6.35, 50.32], [2.07, 6.01, 47.26], [0.29, 6.36, 45.69], [2.07, 6.01, 44.12], [0.29, 6.36, 41.0], [2.08, 6.01, 39.43], [0.29, 6.36, 37.86], [0.89, 4.64, 34.65], [-0.89, 4.97, 33.09], [0.89, 4.63, 31.5], [2.67, 4.29, 53.45], [4.45, 3.95, 51.88], [2.67, 4.29, 50.32], [4.45, 3.95, 47.26], [2.67, 4.3, 45.69], [4.45, 3.95, 44.12], [2.67, 4.3, 41.0], [4.45, 3.95, 39.43], [2.67, 4.3, 37.86], [3.27, 2.57, 34.65], [1.49, 2.92, 33.08], [3.27, 2.57, 31.52], [5.05, 2.23, 53.45], [6.83, 1.89, 51.88], [5.05, 2.23, 50.32], [6.83, 1.89, 47.26], [5.05, 2.24, 45.69], [6.83, 1.89, 44.12], [5.05, 2.24, 41.0], [6.83, 1.89, 39.43], [5.05, 2.24, 37.86], [5.65, 0.51, 34.65], [3.87, 0.85, 33.08], [5.64, 0.52, 31.5], [-0.3, 3.26, 53.45], [1.48, 2.92, 51.88], [-0.3, 3.26, 50.32], [1.48, 2.92, 47.26], [-0.31, 3.27, 45.69], [1.48, 2.92, 44.12], [-0.3, 3.27, 41.0], [1.48, 2.92, 39.43], [-0.3, 3.27, 37.86], [0.29, 1.55, 34.65], [6.83, 1.89, 33.09], [0.29, 1.55, 31.52]], "largest_force_eV_per_A": 0.021}, "notes_on_the_results": {"warnings": ["Alone, the slab of InP has states deep in its gap, as a face that isn't fully reconstructed does. Its bare levels, the dipole and the work may therefore be far from a real surface's, and so may the line-up where the crystals hardly bond.", "The joined cell has rearranged, moving an atom of In in InP by 2.7 Å and an atom of S in WS₂ by 1.8 Å, and another search could end elsewhere.", "Alone, the slab of InP has rearranged, moving an atom of In by 2.7 Å, much as in the joined cell. Its bare levels are that slab's, and the work is measured against it.", "Alone, the slab of WS₂ has rearranged, moving an atom of S by 1.8 Å, much as in the joined cell. Its bare levels are that slab's, and the work is measured against it."]}, "run_times": ["structure search with the learned potential PET-MAD and D3 (140 atoms): 297 s on 16 vCPUs (AMD EPYC).", "r²SCAN+rVV10 potentials and edges of a bulk crystal in our DFT code, 2 runs (2 to 6 atoms): 7 to 13 s each on 16 vCPUs (AMD EPYC, Intel Xeon).", "HSE06 band edges of a bulk crystal in our DFT code, 2 runs (2 to 6 atoms): 10 to 19 s each on 16 vCPUs (AMD EPYC, Intel Xeon).", "r²SCAN+rVV10 relaxation of a slab in our DFT code, 5 runs (56 to 140 atoms): 49 to 180 s each on 16 vCPUs (AMD EPYC, Intel Xeon).", "r²SCAN+rVV10 single point of a slab in our DFT code, 5 runs (56 to 140 atoms): 43 to 293 s each on 16 vCPUs (AMD EPYC, Intel Xeon)."]}